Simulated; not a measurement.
{"material": "Pnma Bi₂S₃(100) on P31c Si₃N₄(10-10)", "family": "junctions of semiconductors and insulators", "design": {"substrate": "Si3N4 P31c", "film": "Bi2S3", "fit": 1}, "method": "One abrupt interface between two stoichiometric slabs in vacuum, at 0 K, with the film strained to the substrate. Indices are on the axes of each space group's standard setting. Each crystal was relaxed beforehand in r²SCAN+rVV10 in VASP. The learned potential PET-MAD ranked its faces and endings, and with D3 chose the arrangement, and but for magnetic metals and some other magnets set the film's thinning and inner displacements and each slab's far face, which DFT holds as they are. r²SCAN+rVV10 in our DFT code (PAW, 480 eV, dipole correction) relaxed up to 6 Å on each side of the interface, and the same atoms of each slab alone, for up to three pairs of endings. The values are those of the pair with the highest work of separation less the cost of its two cuts, which is the potential's less what the bare slabs gain in DFT. Band edges are those of the unstrained bulk crystals in HSE06, plus any spin–orbit shift, lined up by the atoms' potentials in each slab's middle, and followed to the interface along any field there. The spin–orbit shifts of Bi₂S₃ are HSE06's own, on that build. They're how far the whole zone's edges move, against the mean potential, when the coupling is turned on.", "check_against_measurements": {"summary": "The valence offsets were compared with published measurements on 103 pairs, whatever face was measured, and the conduction offsets on 40, many of them derived from measured gaps. They were 0.91 and 0.93 eV off (root mean square). Half of the valence offsets were within 0.38 eV, but 19 missed by over 1 eV, and the worst by 3.9 eV. Sorted afterwards, those with a face that is said to be made neutral by a partly filled plane, or with a warning of a field, did no better than predicting no change, and those with a gap of over 6 eV were about 1.2 eV off. The work and the dipole are unchecked. About a fifth of the library was added after this comparison: most of its magnets, ordered alloys and semimetals, every crystal of over 24 atoms, and those with Pr, Nd or a noble gas.", "properties": {"valence offset": {"bar": "missed, with a mean error in a change of 0.92 eV, against a bar of 0.35 and 1.76 for predicting no change", "least_change_taken_as_resolved": "0.95 eV"}, "conduction offset": {"bar": "missed, with a mean error in a change of 0.70 eV, against a bar of 0.35 and 1.42 for predicting no change", "least_change_taken_as_resolved": "0.95 eV"}}}, "warnings": ["Only those faces of Si₃N₄ that have small cells were tried, so it may have one of lower energy.", "Nothing tests how far the two crystals would react in time, or whether this interface could be grown. Other faces, endings or oxygen contents can give very different values."], "caution": "Some of these results are doubtful; see the notes after them.", "substrate": {"formula": "Si3N4", "space_group": "P31c", "lattice_lengths_A": [7.744, 7.744, 5.614], "face": "(10-10)", "cells_in_the_ending": 1, "outer_planes_before_relaxing": "Si, SiN at 0.7 Å, N₄ at 1.2 Å, Si at 1.7 Å (the cut goes through a plane of Si₂, and leaves it partly filled, with Si)", "on_the_relaxed_bare_face": "each element's outermost atom lies at a depth of 0.0 Å for Si and 0.1 Å for N", "hse06_gap_eV": 6.14, "r2scan_rvv10_gap_without_spin_orbit_coupling_eV": 5.31, "spin_orbit_coupling_included": false, "bare_ionisation_energy_eV": 6.66, "bare_electron_affinity_eV": 0.52}, "film": {"formula": "Bi2S3", "space_group": "Pnma", "lattice_lengths_A": [11.379, 3.986, 11.102], "face": "(100)", "cells_in_the_ending": 1, "outer_planes_before_relaxing": "S, Bi at 0.6 Å, S at 1.0 Å, S at 1.9 Å", "on_the_relaxed_bare_face": "each element's outermost atom lies at a depth of 0.0 Å for S and 0.8 Å for Bi", "note": "The lattice lengths are the unstrained crystal's, and the bare levels the strained film's.", "hse06_gap_eV": 1.47, "r2scan_rvv10_gap_without_spin_orbit_coupling_eV": 1.64, "spin_orbit_coupling_included": true, "bare_ionisation_energy_eV": 6.11, "bare_electron_affinity_eV": 4.65}, "fit": "2 cells of Bi₂S₃(100) on 2 of Si₃N₄(10-10), with [010] along [1-210], in 86.9 Å² and 248 atoms; the film is strained by +1.1% and −2.9% in the plane and +1.1% along its normal", "values": {"valence_offset_eV": 0.06, "conduction_offset_eV": -4.62, "work_of_separation_J_per_m2": 1.14, "shortest_distance_across_A": 2.13, "interface_dipole_eV": -0.49, "alignment": "between types I and II, as the two valence edges are nearly level"}, "standard_errors": {}, "definitions": {"valence_offset_eV": "The film's valence edge less the substrate's.", "conduction_offset_eV": "The film's conduction edge less the substrate's.", "work_of_separation_J_per_m2": "The energy to part the interface into two relaxed slabs, with the film still strained.", "shortest_distance_across_A": "The shortest distance between an atom of the substrate and one of the film.", "interface_dipole_eV": "How far joining raises the film's levels against the substrate's, from where a common vacuum level puts them."}, "search": ["the learned potential PET-MAD, with D3's dispersion, relaxed 64 placings of 2 pairs of endings, and has a work of separation of 1.24 J/m² for this one", "Si₃N₄ ends, before relaxing and in one cell of its face, in Si, SiN at 0.7 Å, N₄ at 1.2 Å, Si at 1.7 Å (the cut goes through a plane of Si₂, and leaves it partly filled, with Si)", "Bi₂S₃ ends, before relaxing and in one cell of its face, in S, Bi at 0.6 Å, S at 1.0 Å, S at 1.9 Å"], "other_endings": ["in the same DFT with Si₃N₄ ending in N₂, Si₂N at 0.5 Å, Si at 1.1 Å, Si at 1.7 Å (the cut goes through a plane of N₄, and leaves it partly filled, with N₂), which ranks 0.66 J/m² behind: valence offset +0.39 eV, conduction offset −4.29 eV, dipole −1.94 eV and work of separation 0.71 J/m², with a bare ionisation energy of 8.44 eV for Si₃N₄ and S–Si nearest across (its joined cell's furthest atom, of S, moved 1.36 Å; less sure, for a rearranged joined cell and a rearranged bare slab)"], "bonding": "shortest distance across 2.13 Å (S–Si, the film's atom first); contacts within 1.17 times their covalent radii and 0.7 Å of both atoms' shortest: S–Si 2.3 per nm² at 2.13 Å, Bi–N 2.3 per nm² at 2.20–2.31 Å", "structure": {"cell_A": [[0.0, 7.744, 0.0], [-11.227, 0.0, 0.0], [0.0, 0.0, 57.6]], "symbols": "Si Si N N N N N Si Si Si Si N N N N N N Si Si Si Si N N N N N Si Si Si Si N N N N N Si Si Si Si N N N N N N Si Si Si Si N N N N N Si Si Si Si N N N N N Si Si Si Si N N N N N N Si Si Si Si N N N N N Si Si Si Si N N N N N Si Si Si Si N N N N N N Si Si Si Si N N N N N Si Si Si Si N N N N N Si Si Si Si N N N N N N Si Si Si Si N N N N N Si Si Si Si N N N N N Si Si Si Si N N N N N N Si Si Si Si N N N N N Si Si S Bi S S Bi Bi S S Bi S S Bi S S Bi Bi S S Bi S S Bi S S Bi Bi S S Bi S S Bi S S Bi Bi S S Bi S S Bi S S Bi Bi S S Bi S S Bi S S Bi Bi S S Bi S S Bi S S Bi Bi S S Bi S S Bi S S Bi Bi S S Bi S", "substrate_atoms": 168, "positions_from_the_learned_potential_A": [[-0.04, 0.75, 7.3], [-2.97, 2.34, 7.92], [-4.02, 1.05, 7.44], [-1.34, 1.63, 7.77], [-3.43, 3.83, 7.58], [-5.53, 6.88, 7.79], [-2.66, 6.31, 8.15], [-3.93, 7.31, 8.4], [-1.16, 6.42, 8.91], [-1.21, 1.58, 9.59], [-2.96, 4.72, 8.89], [-1.27, 4.86, 9.59], [-2.72, 2.3, 9.74], [-4.03, 7.73, 10.07], [-1.15, 7.7, 10.08], [-5.45, 2.43, 10.08], [-4.15, 4.97, 10.2], [-0.03, 4.11, 10.52], [-4.01, 1.61, 10.6], [-4.0, 6.41, 11.15], [-1.17, 7.4, 11.76], [-5.39, 6.51, 12.18], [-2.6, 6.5, 12.15], [-0.32, 3.87, 12.25], [-4.08, 1.69, 12.32], [-1.28, 1.16, 12.63], [-0.0, 2.3, 12.9], [-0.0, 5.22, 13.28], [-2.81, 1.35, 13.45], [-2.81, 6.17, 13.83], [-4.08, 5.03, 14.1], [-1.28, 5.56, 14.41], [-3.12, 7.74, 14.48], [-5.4, 2.66, 14.58], [-2.59, 2.63, 14.61], [-3.97, 3.56, 15.02], [-1.17, 2.56, 15.6], [-1.17, 5.5, 16.14], [-2.81, 0.22, 16.17], [-1.28, 1.03, 16.41], [-2.59, 6.32, 16.7], [-3.97, 3.87, 16.72], [-1.16, 3.87, 16.72], [-5.4, 6.32, 16.74], [-4.08, 1.03, 17.02], [-0.0, 0.22, 17.27], [-3.97, 5.5, 17.3], [-3.97, 2.56, 17.84], [-1.17, 3.56, 18.42], [-5.4, 2.63, 18.83], [-2.59, 2.66, 18.85], [-0.32, 0.0, 18.95], [-4.08, 5.56, 19.03], [-1.28, 5.03, 19.33], [-0.0, 6.17, 19.61], [-0.0, 1.35, 19.99], [-2.81, 5.22, 20.15], [-2.81, 2.3, 20.54], [-4.08, 1.16, 20.81], [-1.25, 1.72, 21.12], [-3.12, 3.88, 21.2], [-5.4, 6.51, 21.28], [-2.58, 6.5, 21.27], [-3.97, 7.41, 21.68], [-1.18, 6.41, 22.3], [-1.16, 1.61, 22.86], [-2.78, 4.1, 22.91], [-1.31, 4.96, 23.24], [-2.62, 2.44, 23.35], [-4.01, 7.73, 23.34], [-1.24, 7.73, 23.36], [-5.53, 2.44, 23.74], [-4.06, 4.88, 23.79], [-0.13, 4.68, 24.59], [-3.97, 1.6, 23.9], [-3.97, 6.44, 24.5], [-1.19, 7.31, 25.05], [-5.52, 6.26, 25.25], [-2.75, 6.81, 25.6], [-0.56, 3.78, 25.91], [-4.13, 1.57, 25.63], [-1.29, 1.0, 26.02], [-0.16, 2.24, 25.61], [-2.93, 0.62, 26.41], [-5.66, 0.75, 7.3], [-8.59, 2.34, 7.92], [-9.63, 1.05, 7.44], [-6.95, 1.63, 7.77], [-9.04, 3.83, 7.58], [-11.15, 6.88, 7.79], [-8.28, 6.31, 8.15], [-9.55, 7.31, 8.4], [-6.77, 6.42, 8.91], [-6.82, 1.58, 9.59], [-8.57, 4.72, 8.89], [-6.88, 4.86, 9.59], [-8.33, 2.3, 9.74], [-9.64, 7.73, 10.07], [-6.77, 7.7, 10.08], [-11.06, 2.43, 10.08], [-9.76, 4.97, 10.2], [-5.64, 4.11, 10.52], [-9.63, 1.61, 10.6], [-9.61, 6.41, 11.15], [-6.79, 7.4, 11.76], [-11.0, 6.51, 12.18], [-8.21, 6.5, 12.15], [-5.93, 3.87, 12.25], [-9.7, 1.69, 12.32], [-6.89, 1.16, 12.63], [-5.61, 2.3, 12.9], [-5.61, 5.22, 13.28], [-8.42, 1.35, 13.45], [-8.42, 6.17, 13.83], [-9.7, 5.03, 14.1], [-6.89, 5.56, 14.41], [-8.74, 7.74, 14.48], [-11.01, 2.66, 14.58], [-8.2, 2.63, 14.61], [-9.59, 3.56, 15.02], [-6.78, 2.56, 15.6], [-6.78, 5.5, 16.14], [-8.42, 0.22, 16.17], [-6.89, 1.03, 16.41], [-8.2, 6.32, 16.7], [-9.58, 3.87, 16.72], [-6.78, 3.87, 16.72], [-11.01, 6.32, 16.74], [-9.7, 1.03, 17.02], [-5.61, 0.22, 17.27], [-9.59, 5.5, 17.3], [-9.59, 2.56, 17.84], [-6.78, 3.56, 18.42], [-11.01, 2.63, 18.83], [-8.2, 2.66, 18.85], [-5.93, 0.0, 18.95], [-9.7, 5.56, 19.03], [-6.89, 5.03, 19.33], [-5.61, 6.17, 19.61], [-5.61, 1.35, 19.99], [-8.42, 5.22, 20.15], [-8.42, 2.3, 20.54], [-9.7, 1.16, 20.81], [-6.86, 1.74, 21.12], [-8.74, 3.88, 21.21], [-11.01, 6.51, 21.28], [-8.2, 6.52, 21.26], [-9.59, 7.41, 21.71], [-6.81, 6.43, 22.27], [-6.82, 1.66, 22.85], [-8.49, 4.09, 22.93], [-6.96, 4.96, 23.18], [-8.26, 2.44, 23.39], [-9.55, 7.69, 23.38], [-6.8, 0.02, 23.35], [-11.11, 2.27, 23.76], [-9.68, 4.86, 23.88], [-5.7, 4.53, 24.32], [-9.6, 1.55, 23.98], [-9.59, 6.43, 24.58], [-6.82, 7.34, 25.01], [-11.12, 6.3, 25.28], [-8.32, 6.83, 25.68], [-6.09, 3.82, 25.86], [-9.74, 1.53, 25.73], [-6.85, 1.03, 26.0], [-5.74, 2.21, 25.56], [-8.51, 0.65, 26.53], [-9.29, 6.11, 50.3], [-10.95, 4.17, 49.53], [-6.3, 4.17, 49.37], [-1.69, 6.11, 48.3], [-7.54, 6.11, 48.13], [-3.8, 4.17, 47.5], [-9.97, 4.17, 47.19], [-5.23, 6.11, 46.33], [-0.53, 6.11, 45.94], [-2.36, 4.17, 45.27], [-8.01, 6.11, 44.48], [-6.2, 4.18, 43.85], [-10.85, 4.16, 43.44], [-4.38, 6.11, 42.56], [-9.49, 6.1, 42.22], [-2.18, 4.17, 41.81], [-7.29, 4.17, 41.47], [-0.82, 6.11, 40.59], [-5.48, 6.09, 40.18], [-3.66, 4.15, 39.55], [-9.27, 6.09, 38.73], [-11.09, 4.15, 38.1], [-6.44, 4.17, 37.69], [-1.67, 6.1, 36.81], [-7.8, 6.11, 36.46], [-3.88, 4.16, 36.06], [-10.0, 4.17, 35.71], [-5.23, 6.1, 34.83], [-0.58, 6.11, 34.42], [-2.39, 4.18, 33.8], [-7.99, 6.17, 32.79], [-6.23, 4.26, 32.11], [-10.89, 4.23, 31.91], [-4.81, 6.27, 30.87], [-9.63, 6.11, 30.53], [-2.1, 4.23, 30.29], [-7.4, 4.08, 29.72], [-0.82, 6.1, 28.95], [-5.83, 5.36, 27.45], [-3.79, 3.89, 28.05], [-9.29, 2.24, 50.3], [-10.95, 0.3, 49.53], [-6.3, 0.3, 49.37], [-1.69, 2.24, 48.3], [-7.54, 2.24, 48.13], [-3.8, 0.3, 47.5], [-9.97, 0.3, 47.19], [-5.23, 2.24, 46.33], [-0.53, 2.24, 45.94], [-2.36, 0.3, 45.27], [-8.01, 2.24, 44.48], [-6.2, 0.31, 43.85], [-10.85, 0.29, 43.44], [-4.38, 2.23, 42.56], [-9.49, 2.23, 42.22], [-2.18, 0.3, 41.81], [-7.29, 0.3, 41.47], [-0.82, 2.23, 40.59], [-5.48, 2.22, 40.18], [-3.66, 0.28, 39.55], [-9.27, 2.21, 38.73], [-11.09, 0.28, 38.1], [-6.44, 0.3, 37.69], [-1.67, 2.23, 36.81], [-7.8, 2.23, 36.46], [-3.88, 0.28, 36.06], [-10.0, 0.29, 35.71], [-5.23, 2.22, 34.83], [-0.58, 2.24, 34.42], [-2.39, 0.31, 33.8], [-7.92, 2.06, 32.61], [-5.88, 0.14, 32.63], [-10.83, 0.28, 31.88], [-4.35, 2.16, 31.21], [-9.53, 2.29, 30.53], [-1.96, 0.26, 30.44], [-8.4, 0.41, 28.62], [-0.97, 2.25, 29.06], [-5.46, 2.02, 28.94], [-3.76, 0.04, 28.27]], "relaxed_positions_A": [[-0.04, 0.75, 7.3], [-2.97, 2.34, 7.92], [-4.02, 1.05, 7.44], [-1.34, 1.63, 7.77], [-3.43, 3.83, 7.58], [-5.53, 6.88, 7.79], [-2.66, 6.31, 8.15], [-3.93, 7.31, 8.4], [-1.16, 6.42, 8.91], [-1.21, 1.58, 9.59], [-2.96, 4.72, 8.89], [-1.27, 4.86, 9.59], [-2.72, 2.3, 9.74], [-4.03, 7.73, 10.07], [-1.15, 7.7, 10.08], [-5.45, 2.43, 10.08], [-4.15, 4.97, 10.2], [-0.03, 4.11, 10.52], [-4.01, 1.61, 10.6], [-4.0, 6.41, 11.15], [-1.17, 7.4, 11.76], [-5.39, 6.51, 12.18], [-2.6, 6.5, 12.15], [-0.32, 3.87, 12.25], [-4.08, 1.69, 12.32], [-1.28, 1.16, 12.63], [-0.0, 2.3, 12.9], [-0.0, 5.22, 13.28], [-2.81, 1.35, 13.45], [-2.81, 6.17, 13.83], [-4.08, 5.03, 14.1], [-1.28, 5.56, 14.41], [-3.12, 7.74, 14.48], [-5.4, 2.66, 14.58], [-2.59, 2.63, 14.61], [-3.97, 3.56, 15.02], [-1.17, 2.56, 15.6], [-1.17, 5.5, 16.14], [-2.81, 0.22, 16.17], [-1.28, 1.03, 16.41], [-2.59, 6.32, 16.7], [-3.97, 3.87, 16.72], [-1.16, 3.87, 16.72], [-5.4, 6.32, 16.74], [-4.08, 1.03, 17.02], [-0.0, 0.22, 17.27], [-3.97, 5.5, 17.3], [-3.97, 2.56, 17.84], [-1.17, 3.56, 18.42], [-5.4, 2.63, 18.83], [-2.59, 2.66, 18.85], [-0.32, 0.0, 18.95], [-4.08, 5.56, 19.03], [-1.28, 5.03, 19.33], [-0.0, 6.17, 19.61], [-0.0, 1.35, 19.99], [-2.81, 5.22, 20.15], [-2.81, 2.3, 20.54], [-4.08, 1.16, 20.81], [-1.25, 1.72, 21.13], [-3.1, 3.88, 21.21], [-5.4, 6.51, 21.28], [-2.58, 6.5, 21.29], [-3.97, 7.41, 21.69], [-1.18, 6.41, 22.31], [-1.17, 1.61, 22.87], [-2.78, 4.1, 22.91], [-1.31, 4.96, 23.26], [-2.62, 2.44, 23.36], [-4.02, 7.73, 23.36], [-1.24, 7.73, 23.37], [-5.54, 2.45, 23.76], [-4.06, 4.88, 23.79], [-0.13, 4.68, 24.61], [-3.97, 1.6, 23.91], [-3.97, 6.44, 24.51], [-1.18, 7.31, 25.06], [-5.52, 6.26, 25.28], [-2.75, 6.82, 25.62], [-0.53, 3.79, 25.95], [-4.13, 1.57, 25.64], [-1.29, 1.01, 26.04], [-0.16, 2.24, 25.62], [-2.93, 0.63, 26.41], [-5.66, 0.75, 7.3], [-8.59, 2.34, 7.92], [-9.63, 1.05, 7.44], [-6.95, 1.63, 7.77], [-9.04, 3.83, 7.58], [-11.15, 6.88, 7.79], [-8.28, 6.31, 8.15], [-9.55, 7.31, 8.4], [-6.77, 6.42, 8.91], [-6.82, 1.58, 9.59], [-8.57, 4.72, 8.89], [-6.88, 4.86, 9.59], [-8.33, 2.3, 9.74], [-9.64, 7.73, 10.07], [-6.77, 7.7, 10.08], [-11.06, 2.43, 10.08], [-9.76, 4.97, 10.2], [-5.64, 4.11, 10.52], [-9.63, 1.61, 10.6], [-9.61, 6.41, 11.15], [-6.79, 7.4, 11.76], [-11.0, 6.51, 12.18], [-8.21, 6.5, 12.15], [-5.93, 3.87, 12.25], [-9.7, 1.69, 12.32], [-6.89, 1.16, 12.63], [-5.61, 2.3, 12.9], [-5.61, 5.22, 13.28], [-8.42, 1.35, 13.45], [-8.42, 6.17, 13.83], [-9.7, 5.03, 14.1], [-6.89, 5.56, 14.41], [-8.74, 7.74, 14.48], [-11.01, 2.66, 14.58], [-8.2, 2.63, 14.61], [-9.59, 3.56, 15.02], [-6.78, 2.56, 15.6], [-6.78, 5.5, 16.14], [-8.42, 0.22, 16.17], [-6.89, 1.03, 16.41], [-8.2, 6.32, 16.7], [-9.58, 3.87, 16.72], [-6.78, 3.87, 16.72], [-11.01, 6.32, 16.74], [-9.7, 1.03, 17.02], [-5.61, 0.22, 17.27], [-9.59, 5.5, 17.3], [-9.59, 2.56, 17.84], [-6.78, 3.56, 18.42], [-11.01, 2.63, 18.83], [-8.2, 2.66, 18.85], [-5.93, 0.0, 18.95], [-9.7, 5.56, 19.03], [-6.89, 5.03, 19.33], [-5.61, 6.17, 19.61], [-5.61, 1.35, 19.99], [-8.42, 5.22, 20.15], [-8.42, 2.3, 20.54], [-9.7, 1.16, 20.81], [-6.86, 1.74, 21.13], [-8.74, 3.88, 21.22], [-11.01, 6.51, 21.29], [-8.2, 6.52, 21.27], [-9.6, 7.41, 21.71], [-6.81, 6.43, 22.27], [-6.83, 1.66, 22.86], [-8.5, 4.1, 22.94], [-6.96, 4.96, 23.2], [-8.26, 2.44, 23.41], [-9.54, 7.69, 23.39], [-6.79, 0.02, 23.37], [-11.12, 2.27, 23.78], [-9.68, 4.86, 23.89], [-5.7, 4.48, 24.29], [-9.59, 1.55, 24.0], [-9.59, 6.43, 24.58], [-6.82, 7.34, 25.02], [-11.12, 6.31, 25.3], [-8.32, 6.82, 25.7], [-6.09, 3.82, 25.86], [-9.73, 1.52, 25.75], [-6.86, 1.03, 26.02], [-5.74, 2.21, 25.58], [-8.52, 0.64, 26.54], [-9.29, 6.13, 50.33], [-10.95, 4.19, 49.56], [-6.3, 4.19, 49.4], [-1.7, 6.13, 48.33], [-7.54, 6.13, 48.16], [-3.81, 4.19, 47.53], [-9.97, 4.19, 47.22], [-5.24, 6.13, 46.36], [-0.53, 6.12, 45.96], [-2.37, 4.19, 45.3], [-8.02, 6.13, 44.51], [-6.2, 4.2, 43.88], [-10.85, 4.18, 43.47], [-4.39, 6.12, 42.59], [-9.49, 6.12, 42.25], [-2.19, 4.19, 41.84], [-7.3, 4.18, 41.5], [-0.83, 6.12, 40.62], [-5.48, 6.1, 40.21], [-3.67, 4.17, 39.58], [-9.28, 6.1, 38.76], [-11.1, 4.17, 38.13], [-6.45, 4.19, 37.72], [-1.68, 6.12, 36.84], [-7.81, 6.12, 36.49], [-3.88, 4.17, 36.09], [-10.01, 4.18, 35.74], [-5.24, 6.11, 34.86], [-0.59, 6.13, 34.45], [-2.4, 4.2, 33.82], [-8.02, 6.17, 32.88], [-6.28, 4.27, 32.12], [-10.92, 4.24, 31.95], [-4.9, 6.3, 30.87], [-9.63, 6.12, 30.59], [-2.11, 4.26, 30.27], [-7.47, 4.09, 29.77], [-0.79, 6.13, 28.96], [-5.85, 5.38, 27.4], [-3.75, 3.94, 28.04], [-9.29, 2.25, 50.33], [-10.95, 0.32, 49.56], [-6.3, 0.32, 49.4], [-1.7, 2.26, 48.33], [-7.54, 2.25, 48.16], [-3.81, 0.32, 47.53], [-9.97, 0.32, 47.22], [-5.24, 2.25, 46.36], [-0.53, 2.25, 45.96], [-2.37, 0.32, 45.3], [-8.02, 2.26, 44.51], [-6.2, 0.32, 43.88], [-10.85, 0.31, 43.47], [-4.39, 2.25, 42.59], [-9.49, 2.24, 42.25], [-2.19, 0.31, 41.84], [-7.3, 0.31, 41.5], [-0.83, 2.25, 40.62], [-5.48, 2.23, 40.21], [-3.67, 0.3, 39.58], [-9.28, 2.23, 38.76], [-11.1, 0.29, 38.13], [-6.45, 0.31, 37.72], [-1.68, 2.24, 36.84], [-7.81, 2.25, 36.49], [-3.88, 0.3, 36.09], [-10.01, 0.31, 35.74], [-5.24, 2.24, 34.86], [-0.59, 2.26, 34.45], [-2.4, 0.32, 33.82], [-7.96, 2.05, 32.68], [-5.92, 0.14, 32.65], [-10.87, 0.28, 31.96], [-4.37, 2.18, 31.23], [-9.54, 2.29, 30.58], [-1.96, 0.26, 30.44], [-8.41, 0.42, 28.66], [-0.96, 2.25, 29.09], [-5.41, 2.06, 28.94], [-3.76, 0.06, 28.29]], "largest_force_eV_per_A": 0.073}, "notes_on_the_results": {"warnings": ["Alone, the slab of Si₃N₄ has states deep in its gap, as a face that isn't fully reconstructed does. Its bare levels, the dipole and the work may therefore be far from a real surface's, and so may the line-up where the crystals hardly bond.", "The joined cell has rearranged, moving an atom of S in Bi₂S₃ by 1.7 Å, and another search could end elsewhere.", "The comparison with measurements had no search of the whole zone, and took every spin–orbit shift from r²SCAN, so it doesn't test how the edges of Bi₂S₃ are found here."]}, "run_times": ["structure search with the learned potential PET-MAD and D3 (248 atoms): 823 s on 16 vCPUs (Intel Xeon).", "r²SCAN+rVV10 potentials and edges of a bulk crystal in our DFT code, 2 runs (20 to 28 atoms): 8 to 10 s each on 16 vCPUs (AMD EPYC, Intel Xeon).", "HSE06 band edges of a bulk crystal in our DFT code (28 atoms): 12 s on 16 vCPUs (AMD EPYC).", "HSE06 band edges of a bulk crystal in our DFT code (20 atoms): 10 s on 60 vCPUs (AMD EPYC).", "r²SCAN+rVV10 relaxation of a slab in our DFT code, 5 runs (80 to 248 atoms): 63 to 783 s each on 16 vCPUs (AMD EPYC, Intel Xeon).", "r²SCAN+rVV10 single point of a slab in our DFT code, 5 runs (80 to 248 atoms): 45 to 429 s each on 16 vCPUs (AMD EPYC, Intel Xeon).", "HSE06 band edges of Si₃N₄, at listed points and over the zone, in our DFT code (28 atoms): 23 s on 16 vCPUs (AMD EPYC).", "HSE06 band edges of Bi₂S₃, at listed points and over the zone, in our DFT code (20 atoms): 26 s on 16 vCPUs (AMD EPYC).", "HSE06 band edges of Bi₂S₃ over the zone, without and with spin–orbit coupling, each started from r²SCAN, in our DFT code (20 atoms): 191 s on 16 vCPUs (Intel Xeon)."]}